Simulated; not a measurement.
{"material": "amorphous Si₃N₄ on Si(001), slab 1 of 3", "what": "A dielectric film's permittivity, and the inverse capacitance of its ideal interface, calculated in r²SCAN+rVV10", "check_against_measurements": "Neither the interface capacitance nor the permittivity was checked against measurements on such a channel. On six capacitors the same method's interface capacitance failed its check, doing worse than guessing. So it is only this model interface's, and shouldn't be taken for a real device's.", "starting_cell": "A slab has 21 Å of the channel, at r²SCAN's lattice from VASP, under 14 Å of the insulator, in a cell of 59 Å² with vacuum on both sides. Hydrogen closes the channel's back, and one of its deep planes is held. The film is one small network of tetrahedra, which stands in for the glass but repeats with the cell. Its own bonds all join a cation to an anion, hydrogen closes its top, and the interface is abrupt, with no interlayer. By our own rule, the channel's 8 cut bonds go to the film's anions. 16 networks were annealed by switching bonds under a model of springs. The learned potential PET-MAD relaxed 12 of low energy, of which 11 kept their bonds. r²SCAN in our DFT code (PAW, 500 eV) relaxed the lowest 3 of those to 0.04 eV/Å. The runs that made it aren't among those below.", "relaxation": "r²SCAN+rVV10 in our DFT code relaxed that cell again, to 0.01 eV/Å, on r²SCAN's lattice, at which it leaves the channel in slight tension (about 0.6% in Ge), with no spin and with only its lowest 3 Å held. No atom moved more than 0.23 Å. It wasn't searched for unstable modes.", "warnings": ["The channel is only about 2 to 3 nm thick, so it is a quantum well and not a wafer's inversion layer. The inverse capacitance includes the carriers' depth in it, and so depends on its thickness, on their sign and density, and on whether the interface holds them. In many such cells they spread through the whole well.", "The k-mesh is too coarse to resolve the subbands away from Γ, or any other valleys, and there is no spin–orbit coupling. Neither effect was tested.", "So small a cell of a glass gives only rough values."], "definitions": "The permittivity is along the film's normal. For a film of thickness t, 1/C per area is t/(ε ε₀) plus this one interface's inverse capacitance, and a capacitor's other interface adds its own. t counts from an arbitrary plane between the two sides, at the height 28.25 Å in the structure below, and each Å by which that plane is moved into the film adds 11.29/ε m²/F. A negative value only means that the film acts thinner than t. The added oxide thickness is the same quantity in Å of SiO₂. The channel's quantum capacitance is left out, and is a further term in series, which can be far larger.", "with_relaxed_ions": {"method": "r²SCAN+rVV10, on 4×4 k-points with 0.026 eV of Fermi–Dirac smearing. A charged sheet over the film draws in 3×10¹² electrons per cm², and the values come from a straight line through the potential's change in the film. The ions relax in its field, at 0 K, with the film free along its normal and in shear but clamped in its plane. Constant forces cancel those that the first relaxation left.", "program": "Our DFT code (PAW, 500 eV)", "known_error": "The inverse capacitance depends on the model by several m²/F. Two of CaF₂ on Si(111), with 20 and 30 Å of Si, differ by 3.2. Four of SiO₂ on Si(001), with different bonding, were nearly 5 apart in a trial, which missed our bar of 2.9. The permittivity's error is unknown here. In thicker, unstrained crystalline films on metals it was a median of 4% from measurements, but four of five above 30 were 18 to 110% too high.", "warnings": ["Some of these results are doubtful; see the notes after them."], "why_null": "The film is too thin or uneven for one permittivity, which varies by 26% in its middle. The inverse capacitance's own estimated error is 2.4 m²/F.", "errors_from_the_lines_bend_and_any_leak_alone": {"permittivity": 2.0, "inverse_capacitance_m2_per_F": 2.0}, "static_permittivity": null, "inverse_interface_capacitance_m2_per_F": null, "added_oxide_thickness_A": null, "notes_on_the_results": {"warnings": ["The gate stack's results may be inaccurate because the permittivity varies by 25.6% near the middle of the film. Use a thicker film of one material."]}}, "with_frozen_ions": {"method": "r²SCAN+rVV10, on 4×4 k-points with 0.026 eV of Fermi–Dirac smearing. A charged sheet over the film draws in 3×10¹² electrons per cm², and the values come from a straight line through the potential's change in the film. The ions are frozen.", "program": "Our DFT code (PAW, 500 eV)", "known_error": "The inverse capacitance depends on the model by several m²/F. Two of CaF₂ on Si(111), with 20 and 30 Å of Si, differ by 3.2. Four of SiO₂ on Si(001), with different bonding, were nearly 5 apart in a trial, which missed our bar of 2.9. The permittivity's error is unknown here. In thicker, unstrained crystalline films on metals it was 5% too high on average.", "warnings": ["Some of these results are doubtful; see the notes after them."], "why_null": "The film is too thin or uneven for one permittivity, which varies by 10% in its middle. The inverse capacitance's own estimated error is 2.0 m²/F.", "errors_from_the_lines_bend_and_any_leak_alone": {"permittivity": 0.4, "inverse_capacitance_m2_per_F": 2.0}, "electronic_permittivity": null, "inverse_interface_capacitance_m2_per_F": null, "added_oxide_thickness_A": null, "notes_on_the_results": {"warnings": ["The gate stack's results may be inaccurate because the permittivity varies by 9.8% near the middle of the film. Use a thicker film of one material."]}}, "structure": {"about": "As relaxed above.", "cell_in_the_plane_A": [[7.693, 0.0], [0.0, 7.693]], "symbols": "Si Si Si Si Si Si Si Si Si Si Si Si Si Si Si Si Si Si Si Si Si Si Si Si Si Si Si Si Si Si Si Si Si Si Si Si Si Si Si Si Si Si Si Si Si Si Si Si Si Si Si Si Si Si Si Si Si Si Si Si Si Si Si Si H H H H H H H H Si Si Si Si Si Si Si Si Si Si Si Si Si Si Si Si Si Si Si Si Si Si Si Si Si Si Si Si Si Si Si N N N N N N N N N N N N N N N N N N N N N N N N N N N N N N N N N N N N N N N N N N N N H H H H H H H H", "positions_A": "7.29 4.05 27.70; 0.36 0.21 27.53; 3.71 7.55 27.68; 4.11 3.77 27.94; 7.67 5.90 26.36; 7.65 2.14 26.32; 3.75 5.60 26.44; 4.01 1.89 26.49; 1.90 5.73 25.01; 2.02 1.98 25.13; 5.70 5.73 25.07; 5.78 1.92 24.96; 1.95 3.82 23.66; 1.94 0.03 23.76; 5.74 7.65 23.69; 5.77 3.86 23.65; 0.01 3.82 22.32; 0.01 7.68 22.37; 3.82 7.71 22.34; 3.85 3.87 22.30; 0.02 5.77 20.99; 7.68 1.89 20.98; 3.84 5.79 20.96; 3.84 1.93 20.97; 1.92 5.77 19.60; 1.91 1.91 19.62; 5.78 5.78 19.63; 5.77 1.91 19.61; 1.92 3.84 18.26; 1.92 7.69 18.25; 5.77 7.69 18.25; 5.77 3.85 18.27; 7.69 3.85 16.90; 7.69 7.69 16.89; 3.85 7.69 16.90; 3.85 3.84 16.91; 7.69 5.77 15.54; 7.69 1.93 15.54; 3.85 5.76 15.55; 3.85 1.92 15.55; 1.92 5.77 14.19; 1.92 1.93 14.19; 5.77 5.77 14.18; 5.77 1.92 14.18; 1.92 3.85 12.83; 1.92 7.69 12.83; 5.77 7.69 12.83; 5.77 3.85 12.82; 0.00 3.85 11.47; 0.00 7.69 11.47; 3.85 7.69 11.47; 3.85 3.85 11.47; 0.00 5.77 10.11; 0.00 1.92 10.11; 3.85 5.77 10.11; 3.85 1.92 10.11; 1.92 5.77 8.75; 1.92 1.92 8.75; 5.77 5.77 8.76; 5.77 1.92 8.75; 1.92 3.85 7.41; 1.92 0.00 7.41; 5.77 0.00 7.41; 5.77 3.85 7.41; 0.80 3.85 6.50; 3.05 3.85 6.50; 0.80 0.00 6.50; 3.05 0.00 6.50; 4.64 0.00 6.50; 6.90 0.00 6.50; 4.64 3.85 6.50; 6.90 3.85 6.50; 1.74 4.25 30.02; 6.32 0.09 39.85; 3.54 6.66 30.50; 5.45 1.50 32.66; 3.61 2.59 38.08; 7.43 3.12 39.76; 4.02 7.44 41.66; 1.52 7.57 29.64; 4.85 5.02 39.68; 7.10 5.88 34.72; 0.79 3.96 42.40; 5.10 2.49 41.30; 1.79 7.64 35.14; 3.32 2.25 34.69; 6.39 3.60 29.97; 6.67 1.42 37.57; 0.16 3.81 32.60; 1.39 6.63 40.81; 4.00 0.62 36.87; 0.14 3.96 36.76; 4.50 7.02 34.55; 0.06 1.58 34.63; 3.80 2.07 30.38; 5.99 0.35 29.92; 6.22 6.44 37.26; 1.98 4.94 38.22; 2.19 1.85 40.63; 2.17 4.93 34.81; 1.43 0.18 38.15; 5.66 5.91 32.10; 3.33 3.99 32.35; 2.78 0.61 30.63; 1.69 3.78 31.71; 7.24 1.52 39.20; 0.11 7.47 34.79; 1.79 1.54 34.47; 1.78 6.43 39.10; 5.17 0.80 40.93; 2.31 1.63 38.87; 2.39 7.66 36.76; 4.36 5.81 41.16; 0.79 2.83 41.08; 0.56 4.78 34.01; 4.50 1.02 34.03; 3.15 3.39 29.40; 3.64 2.28 36.36; 7.00 2.30 33.20; 7.47 7.59 37.48; 4.27 2.62 31.94; 4.05 5.49 31.67; 7.32 2.36 36.23; 5.54 2.00 29.89; 5.84 3.66 40.19; 7.43 7.00 40.92; 2.40 0.26 41.30; 6.64 4.55 31.51; 3.27 3.85 34.07; 0.46 4.02 38.47; 6.71 5.15 36.26; 2.85 6.48 34.44; 2.05 5.95 29.94; 5.71 4.21 28.48; 4.97 1.37 38.12; 4.66 7.15 29.19; 5.67 6.01 33.80; 5.81 7.65 31.63; 0.30 3.70 29.28; 5.02 7.16 36.19; 5.63 6.34 38.87; 1.66 5.38 41.96; 3.43 2.81 41.31; 1.73 4.67 36.46; 2.03 0.21 28.02; 7.55 0.11 29.26; 3.55 4.25 38.66; 3.16 3.78 41.40; 4.76 5.31 41.95; 7.15 7.14 41.88; 2.55 5.45 42.43; 7.09 4.34 42.71; 4.20 7.39 43.14; 5.68 2.70 42.64; 1.45 3.38 43.59"}, "run_times": ["r²SCAN+rVV10 relaxation of the stack in our DFT code (155 atoms): 315 s on 32 vCPUs (AMD EPYC).", "r²SCAN+rVV10 gating of the stack with frozen ions in our DFT code (155 atoms): 519 s on 16 vCPUs (AMD EPYC).", "r²SCAN+rVV10 gating of the stack with relaxed ions in our DFT code (155 atoms): 1,246 s on 32 vCPUs (AMD EPYC)."]}